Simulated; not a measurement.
{"material": "P6₃/mmc Ti₂InN(0001) on Pcca BiGaO₃(001)", "family": "metals on semiconductors and insulators", "design": {"substrate": "BiGaO3", "film": "Ti2InN", "fit": 1}, "method": "One abrupt interface between two stoichiometric slabs in vacuum, at 0 K, with the film strained to the substrate. Indices are on the axes of each space group's standard setting. Each crystal was relaxed beforehand in r²SCAN+rVV10 in VASP. The learned potential PET-MAD ranked its faces and endings, and with D3 chose the arrangement, and but for magnetic metals and some other magnets set the film's thinning and inner displacements and each slab's far face, which DFT holds as they are. r²SCAN+rVV10 in our DFT code (PAW, 480 eV, dipole correction) relaxed up to 6 Å on each side of the interface, and the same atoms of each slab alone, for up to three pairs of endings. The values are those of the pair with the highest work of separation less the cost of its two cuts, which is the potential's less what the bare slabs gain in DFT. Band edges are those of the unstrained bulk crystals in HSE06, plus any spin–orbit shift from r²SCAN in VASP, lined up by the atoms' potentials in each slab's middle, and followed to the interface along any field there.", "check_against_measurements": {"summary": "The barriers were compared with published measurements on 249 pairs, whatever face was measured and with a pair's two barriers related by its measured gap, and were 0.45 eV off for electrons and 0.53 for holes (root mean square), with the largest misses on wide gaps. Their differences between two substrates under one metal beat predicting none, though for electrons only narrowly without the gaps of over 5 eV, but those between two metals on one substrate didn't: they were 0.44 eV off against 0.38, though 70% of those measured at 0.2 eV or more had the right sign. The works were compared with those of 62 pairs, mostly from liquid drops on ceramics or glass and then raised by 28% (the median by which the solid metals' calculated surface energies exceed their liquids' measured surface tensions), and were 0.76 J/m² too high on average, most of all on nitrides, SiC and diamond, and their differences were worse than predicting none (1.04 against 0.54 J/m²). The dipole is unchecked. Where two metals' barriers were calculated to differ by 0.65 eV or more, the measured difference was typically a third of that, so a ranking of metals is the calculation's, and may not hold in real contacts. The 25 electron barriers that were calculated at 0.6 eV or less, with 1.5 eV or more for holes, were 0.5 eV too low on average. About a fifth of the library was added after this comparison: most of its magnets, ordered alloys and semimetals, every crystal of over 24 atoms, and those with Pr, Nd or a noble gas. Eleven electron barriers with those metals, seven of them Cr's, were then 0.77 eV off, or 0.43 without Cr on BN, which was 2.2 eV too low. Three more were stopped unfinished.", "properties": {"electron barrier": {"bar": "missed, with an error in a change of substrate of 0.63 eV, against a bar of 0.40 and 1.31 for predicting no change", "least_change_taken_as_resolved": "0.65 eV"}, "hole barrier": {"bar": "missed, with an error in a change of substrate of 0.80 eV, against a bar of 0.40 and 1.71 for predicting no change", "least_change_taken_as_resolved": "0.8 eV"}}, "failed": {"a barrier's change between two metals on one substrate": "an error of 0.44 eV, against a bar of 0.40 and 0.38 for predicting no change", "work of separation": "an error in a change of 1.04 J/m², against a bar of 0.45 and 0.54 for predicting no change"}}, "known_limit": "Against measurements of liquid metals on crystals with a gap, this method's works of separation did worse than predicting no change. They are those of ideal, clean faces, and can be many times the measured ones, above all on diamond, SiC and nitrides.", "warnings": ["Nothing tests how far the two crystals would react in time, or whether this interface could be grown. Other faces, endings or oxygen contents can give very different values."], "caution": "Some of these results are doubtful; see the notes after them.", "substrate": {"formula": "BiGaO3", "space_group": "Pcca", "lattice_lengths_A": [5.413, 5.143, 9.878], "face": "(001)", "cells_in_the_ending": 1, "outer_planes_before_relaxing": "O, BiGa at 1.2 Å, O₂ at 2.0 Å, O₂ at 3.0 Å (the cut goes through a plane of O₂, and leaves it partly filled, with O)", "on_the_relaxed_bare_face": "each element's outermost atom lies at a depth of 0.0 Å for O, 1.0 Å for Bi and 1.3 Å for Ga", "hse06_gap_eV": 2.94, "r2scan_rvv10_gap_without_spin_orbit_coupling_eV": 2.34, "spin_orbit_coupling_included": true, "bare_ionisation_energy_eV": 7.15, "bare_electron_affinity_eV": 4.21}, "film": {"formula": "Ti2InN", "space_group": "P6_3/mmc", "lattice_lengths_A": [3.065, 3.065, 13.999], "face": "(0001)", "cells_in_the_ending": 1, "outer_planes_before_relaxing": "Ti, N at 1.1 Å, Ti at 2.2 Å", "on_the_relaxed_bare_face": "each element's outermost atom lies at a depth of 0.0 Å for Ti, 1.1 Å for N and 4.5 Å for In", "note": "The lattice lengths are the unstrained crystal's, and the bare levels the strained film's.", "bare_work_function_eV": 4.91}, "fit": "10 cells of Ti₂InN(0001) on 3 of BiGaO₃(001), with [1-100] along [100], in 83.5 Å² and 200 atoms; the film is strained by +2.0% and +0.7% in the plane and −0.8% along its normal", "values": {"electron_barrier_eV": 0.76, "hole_barrier_eV": 2.19, "work_of_separation_J_per_m2": 2.88, "shortest_distance_across_A": 1.95, "interface_dipole_eV": -0.06}, "standard_errors": {}, "definitions": {"electron_barrier_eV": "The substrate's conduction edge less the Fermi level.", "hole_barrier_eV": "The Fermi level less the substrate's valence edge.", "work_of_separation_J_per_m2": "The energy to part the interface into two relaxed slabs, with the film still strained.", "shortest_distance_across_A": "The shortest distance between an atom of the substrate and one of the film.", "interface_dipole_eV": "How far joining raises the film's levels against the substrate's, from where a common vacuum level puts them."}, "search": ["the learned potential PET-MAD, with D3's dispersion, relaxed 32 placings of 2 pairs of endings, and has a work of separation of 3.13 J/m² for this one", "BiGaO₃ ends, before relaxing and in one cell of its face, in O, BiGa at 1.2 Å, O₂ at 2.0 Å, O₂ at 3.0 Å (the cut goes through a plane of O₂, and leaves it partly filled, with O)", "Ti₂InN ends, before relaxing and in one cell of its face, in Ti, N at 1.1 Å, Ti at 2.2 Å"], "other_endings": [], "bonding": "shortest distance across 1.95 Å (Ti–O, the film's atom first); contacts within 1.17 times their covalent radii and 0.7 Å of both atoms' shortest: Ti–O 10.8 per nm² at 1.95–2.08 Å, Ti–Bi 2.4 per nm² at 2.94–3.11 Å", "structure": {"cell_A": [[0.0, 5.413, 0.0], [-15.429, 0.0, 0.0], [0.0, 0.0, 46.08]], "symbols": "O Ga Bi O O O O Bi Ga O O Ga Bi O O O O Bi Ga O O Ga Bi O O O O Bi Ga O O Ga Bi O O O O Bi Ga O O Ga Bi O O O O Bi Ga O O Ga Bi O O O O Bi Ga O O Ga Bi O O O O Bi Ga O O Ga Bi O O O O Bi Ga O O Ga Bi O O O O Bi Ga O O Ga Bi O O O O Bi Ga O O Ga Bi O O O O Bi Ga O O Ga Bi O O O O Bi Ga O In Ti N Ti In Ti N Ti In Ti N Ti In Ti N Ti In Ti N Ti In Ti N Ti In Ti N Ti In Ti N Ti In Ti N Ti In Ti N Ti In Ti N Ti In Ti N Ti In Ti N Ti In Ti N Ti In Ti N Ti In Ti N Ti In Ti N Ti In Ti N Ti In Ti N Ti In Ti N Ti", "substrate_atoms": 120, "positions_from_the_learned_potential_A": [[-6.89, 3.03, 6.81], [-7.58, 2.04, 8.15], [-10.56, 4.15, 7.82], [-9.37, 2.18, 8.47], [-6.65, 0.54, 8.74], [-6.67, 3.26, 9.44], [-9.41, 4.85, 9.93], [-10.37, 1.34, 10.24], [-7.83, 4.16, 10.58], [-8.41, 2.68, 11.59], [-6.97, 5.4, 11.65], [-7.71, 1.35, 12.71], [-10.29, 4.06, 12.97], [-9.1, 0.51, 13.59], [-6.33, 2.19, 13.59], [-6.33, 4.9, 14.6], [-9.1, 3.22, 14.6], [-10.29, 1.35, 15.22], [-7.71, 4.06, 15.49], [-7.0, 2.71, 16.57], [-8.43, 0.0, 16.57], [-7.71, 1.35, 17.65], [-10.29, 4.06, 17.91], [-9.1, 2.19, 18.53], [-6.33, 0.51, 18.53], [-6.33, 3.22, 19.54], [-9.1, 4.9, 19.54], [-10.29, 1.35, 20.16], [-7.71, 4.06, 20.43], [-8.33, 2.8, 21.65], [-6.9, 0.02, 21.48], [-7.84, 1.22, 22.56], [-10.32, 3.89, 22.94], [-9.47, 0.43, 22.78], [-6.83, 2.1, 23.9], [-6.55, 4.78, 24.37], [-9.29, 3.5, 24.79], [-10.58, 0.9, 25.25], [-7.51, 3.44, 25.28], [-7.97, 0.51, 26.68], [-1.75, 3.03, 6.81], [-2.43, 2.04, 8.15], [-5.42, 4.15, 7.82], [-4.23, 2.18, 8.47], [-1.51, 0.54, 8.74], [-1.52, 3.26, 9.44], [-4.26, 4.85, 9.93], [-5.22, 1.34, 10.24], [-2.69, 4.16, 10.58], [-3.26, 2.68, 11.59], [-1.83, 5.4, 11.65], [-2.57, 1.35, 12.71], [-5.14, 4.06, 12.97], [-3.96, 0.51, 13.59], [-1.19, 2.19, 13.59], [-1.19, 4.9, 14.6], [-3.96, 3.22, 14.6], [-5.14, 1.35, 15.22], [-2.57, 4.06, 15.49], [-1.85, 2.71, 16.57], [-3.29, 0.0, 16.57], [-2.57, 1.35, 17.65], [-5.14, 4.06, 17.91], [-3.96, 2.19, 18.53], [-1.19, 0.51, 18.53], [-1.19, 3.22, 19.54], [-3.96, 4.9, 19.54], [-5.14, 1.35, 20.16], [-2.57, 4.06, 20.43], [-3.25, 2.75, 21.56], [-1.84, 0.03, 21.47], [-2.74, 1.23, 22.55], [-5.3, 3.9, 22.8], [-4.31, 0.44, 23.14], [-1.75, 2.1, 23.87], [-1.57, 4.74, 24.21], [-4.21, 3.13, 24.51], [-5.25, 1.08, 25.09], [-2.5, 3.42, 25.23], [-1.65, 0.57, 26.73], [-12.03, 3.03, 6.81], [-12.72, 2.04, 8.15], [-0.27, 4.15, 7.82], [-14.51, 2.18, 8.47], [-11.8, 0.54, 8.74], [-11.81, 3.26, 9.44], [-14.55, 4.85, 9.93], [-0.08, 1.34, 10.24], [-12.98, 4.16, 10.58], [-13.55, 2.68, 11.59], [-12.12, 5.4, 11.65], [-12.86, 1.35, 12.71], [0.0, 4.06, 12.97], [-14.24, 0.51, 13.59], [-11.47, 2.19, 13.59], [-11.47, 4.9, 14.6], [-14.24, 3.22, 14.6], [0.0, 1.35, 15.22], [-12.86, 4.06, 15.49], [-12.14, 2.71, 16.57], [-13.58, 0.0, 16.57], [-12.86, 1.35, 17.65], [0.0, 4.06, 17.91], [-14.24, 2.19, 18.53], [-11.47, 0.51, 18.53], [-11.47, 3.22, 19.54], [-14.24, 4.9, 19.54], [0.0, 1.35, 20.16], [-12.86, 4.06, 20.43], [-13.49, 2.75, 21.61], [-12.09, 0.01, 21.48], [-12.95, 1.21, 22.56], [-0.13, 3.84, 22.79], [-14.63, 0.43, 22.9], [-12.14, 1.97, 24.06], [-11.87, 4.7, 24.41], [-14.57, 3.3, 24.65], [-0.17, 0.98, 24.84], [-12.78, 3.33, 25.31], [-14.1, 0.53, 26.77], [-11.0, 0.52, 39.27], [-12.54, 5.04, 36.83], [-11.0, 4.14, 35.74], [-10.99, 0.52, 34.66], [-12.53, 5.04, 32.31], [-11.0, 0.5, 29.97], [-11.0, 4.16, 28.87], [-12.59, 5.06, 27.73], [-14.08, 0.52, 39.27], [-0.19, 5.04, 36.83], [-14.08, 4.14, 35.74], [-14.08, 0.52, 34.66], [-0.19, 5.04, 32.31], [-14.07, 0.52, 30.03], [-14.06, 4.14, 28.92], [-0.17, 5.14, 27.87], [-12.54, 3.22, 39.27], [-14.08, 2.33, 36.83], [-12.54, 1.43, 35.74], [-12.54, 3.23, 34.66], [-14.08, 2.33, 32.31], [-12.53, 3.26, 29.98], [-12.55, 1.42, 28.93], [-14.02, 2.25, 27.81], [-1.74, 0.52, 39.27], [-3.28, 5.04, 36.83], [-1.74, 4.14, 35.74], [-1.74, 0.52, 34.66], [-3.28, 5.04, 32.31], [-1.76, 0.52, 30.02], [-1.74, 4.14, 28.9], [-3.14, 5.06, 27.71], [-0.2, 3.22, 39.27], [-1.74, 2.33, 36.83], [-0.2, 1.43, 35.74], [-0.19, 3.23, 34.66], [-1.73, 2.33, 32.31], [-0.2, 3.24, 29.96], [-0.19, 1.43, 28.96], [-1.77, 2.26, 27.79], [-4.83, 0.52, 39.27], [-6.37, 5.04, 36.83], [-4.82, 4.14, 35.74], [-4.82, 0.52, 34.66], [-6.36, 5.04, 32.31], [-4.82, 0.49, 29.91], [-4.82, 4.14, 28.8], [-6.5, 5.02, 27.74], [-3.28, 3.22, 39.27], [-4.82, 2.33, 36.83], [-3.28, 1.43, 35.74], [-3.28, 3.23, 34.66], [-4.82, 2.33, 32.31], [-3.3, 3.24, 29.94], [-3.28, 1.42, 28.86], [-4.84, 2.33, 27.78], [-7.91, 0.52, 39.27], [-9.45, 5.04, 36.83], [-7.91, 4.14, 35.74], [-7.91, 0.52, 34.66], [-9.45, 5.04, 32.31], [-7.9, 0.53, 30.0], [-7.91, 4.11, 28.89], [-9.39, 5.12, 27.82], [-6.37, 3.22, 39.27], [-7.91, 2.33, 36.83], [-6.37, 1.43, 35.74], [-6.37, 3.23, 34.66], [-7.91, 2.33, 32.31], [-6.35, 3.23, 29.94], [-6.36, 1.41, 28.87], [-7.85, 2.19, 27.73], [-9.46, 3.22, 39.27], [-11.0, 2.33, 36.83], [-9.45, 1.43, 35.74], [-9.45, 3.23, 34.66], [-10.99, 2.33, 32.31], [-9.44, 3.23, 29.94], [-9.47, 1.43, 28.89], [-11.09, 2.34, 27.84]], "relaxed_positions_A": [[-6.89, 3.03, 6.81], [-7.58, 2.04, 8.15], [-10.56, 4.15, 7.82], [-9.37, 2.18, 8.47], [-6.65, 0.54, 8.74], [-6.67, 3.26, 9.44], [-9.41, 4.85, 9.93], [-10.37, 1.34, 10.24], [-7.83, 4.16, 10.58], [-8.41, 2.68, 11.59], [-6.97, 5.4, 11.65], [-7.71, 1.35, 12.71], [-10.29, 4.06, 12.97], [-9.1, 0.51, 13.59], [-6.33, 2.19, 13.59], [-6.33, 4.9, 14.6], [-9.1, 3.22, 14.6], [-10.29, 1.35, 15.22], [-7.71, 4.06, 15.49], [-7.0, 2.71, 16.57], [-8.43, 0.0, 16.57], [-7.71, 1.35, 17.65], [-10.29, 4.06, 17.91], [-9.1, 2.19, 18.53], [-6.33, 0.51, 18.53], [-6.33, 3.22, 19.54], [-9.1, 4.9, 19.54], [-10.29, 1.35, 20.16], [-7.71, 4.06, 20.43], [-8.39, 2.77, 21.56], [-6.94, 0.02, 21.5], [-7.9, 1.23, 22.53], [-10.44, 3.93, 22.8], [-9.57, 0.48, 22.7], [-7.07, 2.1, 23.98], [-6.52, 4.76, 24.47], [-9.4, 3.98, 24.74], [-10.37, 0.71, 25.16], [-7.69, 3.46, 25.31], [-7.91, 0.28, 26.72], [-1.75, 3.03, 6.81], [-2.43, 2.04, 8.15], [-5.42, 4.15, 7.82], [-4.23, 2.18, 8.47], [-1.51, 0.54, 8.74], [-1.52, 3.26, 9.44], [-4.26, 4.85, 9.93], [-5.22, 1.34, 10.24], [-2.69, 4.16, 10.58], [-3.26, 2.68, 11.59], [-1.83, 5.4, 11.65], [-2.57, 1.35, 12.71], [-5.14, 4.06, 12.97], [-3.96, 0.51, 13.59], [-1.19, 2.19, 13.59], [-1.19, 4.9, 14.6], [-3.96, 3.22, 14.6], [-5.14, 1.35, 15.22], [-2.57, 4.06, 15.49], [-1.85, 2.71, 16.57], [-3.29, 0.0, 16.57], [-2.57, 1.35, 17.65], [-5.14, 4.06, 17.91], [-3.96, 2.19, 18.53], [-1.19, 0.51, 18.53], [-1.19, 3.22, 19.54], [-3.96, 4.9, 19.54], [-5.14, 1.35, 20.16], [-2.57, 4.06, 20.43], [-3.25, 2.74, 21.56], [-1.84, 0.03, 21.46], [-2.73, 1.23, 22.56], [-5.27, 3.93, 22.88], [-4.34, 0.47, 23.11], [-1.69, 2.09, 23.84], [-1.48, 4.72, 24.24], [-4.17, 3.19, 24.54], [-5.37, 1.11, 25.13], [-2.43, 3.37, 25.22], [-1.63, 0.29, 26.78], [-12.03, 3.03, 6.81], [-12.72, 2.04, 8.15], [-0.27, 4.15, 7.82], [-14.51, 2.18, 8.47], [-11.8, 0.54, 8.74], [-11.81, 3.26, 9.44], [-14.55, 4.85, 9.93], [-0.08, 1.34, 10.24], [-12.98, 4.16, 10.58], [-13.55, 2.68, 11.59], [-12.12, 5.4, 11.65], [-12.86, 1.35, 12.71], [0.0, 4.06, 12.97], [-14.24, 0.51, 13.59], [-11.47, 2.19, 13.59], [-11.47, 4.9, 14.6], [-14.24, 3.22, 14.6], [0.0, 1.35, 15.22], [-12.86, 4.06, 15.49], [-12.14, 2.71, 16.57], [-13.58, 0.0, 16.57], [-12.86, 1.35, 17.65], [0.0, 4.06, 17.91], [-14.24, 2.19, 18.53], [-11.47, 0.51, 18.53], [-11.47, 3.22, 19.54], [-14.24, 4.9, 19.54], [0.0, 1.35, 20.16], [-12.86, 4.06, 20.43], [-13.44, 2.69, 21.56], [-12.09, -0.04, 21.52], [-12.92, 1.22, 22.62], [-0.12, 3.89, 22.79], [-14.6, 0.46, 22.99], [-11.94, 2.01, 24.01], [-11.89, 4.76, 24.31], [-14.44, 3.15, 24.47], [-0.13, 1.05, 24.95], [-12.71, 3.3, 25.23], [-14.03, 0.24, 26.77], [-10.94, 0.24, 39.34], [-12.48, 4.76, 36.9], [-10.93, 3.85, 35.81], [-10.93, 0.24, 34.73], [-12.47, 4.76, 32.38], [-10.93, 0.21, 29.98], [-10.93, 3.87, 28.9], [-12.56, 4.82, 27.79], [-14.02, 0.24, 39.34], [-0.13, 4.76, 36.9], [-14.02, 3.85, 35.81], [-14.02, 0.24, 34.73], [-0.13, 4.76, 32.38], [-13.99, 0.24, 30.06], [-14.01, 3.86, 28.94], [-0.14, 4.78, 27.85], [-12.48, 2.94, 39.34], [-14.02, 2.05, 36.9], [-12.48, 1.15, 35.81], [-12.48, 2.95, 34.73], [-14.02, 2.05, 32.38], [-12.47, 2.96, 29.99], [-12.46, 1.15, 28.93], [-14.01, 1.96, 27.85], [-1.68, 0.24, 39.34], [-3.22, 4.76, 36.9], [-1.68, 3.85, 35.81], [-1.67, 0.24, 34.73], [-3.21, 4.76, 32.38], [-1.68, 0.26, 30.07], [-1.68, 3.87, 28.94], [-3.11, 4.83, 27.8], [-0.14, 2.94, 39.34], [-1.68, 2.05, 36.9], [-0.13, 1.15, 35.81], [-0.13, 2.95, 34.73], [-1.67, 2.05, 32.38], [-0.12, 2.97, 30.0], [-0.13, 1.14, 28.98], [-1.68, 1.99, 27.83], [-4.76, 0.24, 39.34], [-6.3, 4.76, 36.9], [-4.76, 3.85, 35.81], [-4.76, 0.24, 34.73], [-6.3, 4.76, 32.38], [-4.75, 0.22, 29.98], [-4.76, 3.86, 28.87], [-6.39, 4.78, 27.78], [-3.22, 2.94, 39.34], [-4.76, 2.05, 36.9], [-3.22, 1.15, 35.81], [-3.22, 2.95, 34.73], [-4.76, 2.05, 32.38], [-3.22, 2.97, 29.98], [-3.22, 1.16, 28.93], [-4.78, 2.06, 27.85], [-7.85, 0.24, 39.34], [-9.39, 4.76, 36.9], [-7.85, 3.85, 35.81], [-7.85, 0.24, 34.73], [-9.39, 4.76, 32.38], [-7.84, 0.28, 30.05], [-7.83, 3.87, 28.94], [-9.29, 4.73, 27.83], [-6.31, 2.94, 39.34], [-7.85, 2.05, 36.9], [-6.31, 1.15, 35.81], [-6.3, 2.95, 34.73], [-7.84, 2.05, 32.38], [-6.31, 2.97, 29.98], [-6.29, 1.14, 28.93], [-7.82, 1.93, 27.75], [-9.39, 2.94, 39.34], [-10.93, 2.05, 36.9], [-9.39, 1.15, 35.81], [-9.39, 2.95, 34.73], [-10.93, 2.05, 32.38], [-9.38, 2.95, 29.99], [-9.39, 1.14, 28.92], [-10.92, 2.1, 27.9]], "largest_force_eV_per_A": 0.12}, "notes_on_the_results": {"warnings": ["BiGaO₃'s bare levels, and so the dipole, are those of its partly filled plane, and may be far from a real surface's. So may the line-up, where the crystals hardly bond.", "The joined cell has rearranged, moving an atom of O in BiGaO₃ by 1.7 Å, and another search could end elsewhere.", "The crystals have begun to react or mix, and the values include that. These atoms have lost at least half of their shortest bonds to their own crystal, and are bonded to the other: 3 O of BiGaO₃ (from Ga to Ti).", "Alone, the slab of BiGaO₃ has rearranged, moving an atom of O by 2.8 Å. Its bare levels are that slab's, and the work is measured against it."]}, "run_times": ["structure search with the learned potential PET-MAD and D3 (200 atoms): 502 s on 16 vCPUs (AMD EPYC).", "r²SCAN+rVV10 potentials and edges of a bulk crystal in our DFT code (20 atoms): 7 s on 16 vCPUs (AMD EPYC).", "HSE06 band edges of a bulk crystal in our DFT code (20 atoms): 26 s on 60 vCPUs (AMD EPYC).", "r²SCAN+rVV10 relaxation of a slab in our DFT code, 3 runs (80 to 200 atoms): 174 to 3,647 s each on 16 vCPUs (Intel Xeon).", "r²SCAN+rVV10 single point of a slab in our DFT code (200 atoms): 328 s on 60 vCPUs (Intel Xeon).", "r²SCAN+rVV10 single point of a slab in our DFT code, 2 runs (80 to 120 atoms): 126 to 252 s each on 16 vCPUs (Intel Xeon)."]}